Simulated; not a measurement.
{"material": "F-43m AlAs(100) on C2/m BiSe₂(100)", "family": "junctions of semiconductors and insulators", "design": {"substrate": "BiSe2", "film": "AlAs", "fit": 1}, "method": "One abrupt interface between two stoichiometric slabs in vacuum, at 0 K, with the film strained to the substrate. Indices are on the axes of each space group's standard setting. Each crystal was relaxed beforehand in r²SCAN+rVV10 in VASP. The learned potential PET-MAD ranked its faces and endings, and with D3 chose the arrangement, and but for magnetic metals and some other magnets set the film's thinning and inner displacements and each slab's far face, which DFT holds as they are. r²SCAN+rVV10 in our DFT code (PAW, 480 eV, dipole correction) relaxed up to 6 Å on each side of the interface, and the same atoms of each slab alone, for up to three pairs of endings. The values are those of the pair with the highest work of separation less the cost of its two cuts, which is the potential's less what the bare slabs gain in DFT. That pair's bare film is then compared, by its shape, with a table, made once beforehand, of the substrates that this library's calculations relaxed for the same cut of its face. Here the most like of them lies clearly above the lowest in a cell that tiles this one, of those with no more paired anions. So the film is also started from that lowest slab, strained to fit, and relaxed and run in the same way as the search's. It ends 0.10 J/m² lower, so the work of separation, the film's bare levels and the dipole are that film's. The field that carries the film's band edges to the interface in the joined cell is still fitted with the search's own film. Band edges are those of the unstrained bulk crystals in HSE06, plus any spin–orbit shift, lined up by the atoms' potentials in each slab's middle, and followed to the interface along any field there. The spin–orbit shifts of BiSe₂ are HSE06's own, on that build. They're how far the whole zone's edges move, against the mean potential, when the coupling is turned on. The spin–orbit shifts of AlAs are from r²SCAN in VASP.", "check_against_measurements": {"summary": "The valence offsets were compared with published measurements on 103 pairs, whatever face was measured, and the conduction offsets on 40, many of them derived from measured gaps. They were 0.91 and 0.93 eV off (root mean square). Half of the valence offsets were within 0.38 eV, but 19 missed by over 1 eV, and the worst by 3.9 eV. Sorted afterwards, those with a face that is said to be made neutral by a partly filled plane, or with a warning of a field, did no better than predicting no change, and those with a gap of over 6 eV were about 1.2 eV off. The work and the dipole are unchecked. About a fifth of the library was added after this comparison: most of its magnets, ordered alloys and semimetals, every crystal of over 24 atoms, and those with Pr, Nd or a noble gas.", "properties": {"valence offset": {"bar": "missed, with a mean error in a change of 0.92 eV, against a bar of 0.35 and 1.76 for predicting no change", "least_change_taken_as_resolved": "0.95 eV"}, "conduction offset": {"bar": "missed, with a mean error in a change of 0.70 eV, against a bar of 0.35 and 1.42 for predicting no change", "least_change_taken_as_resolved": "0.95 eV"}}}, "known_limit": "Our DFT code often warns that a k-mesh, which is shifted off Γ, lacks the crystal's symmetry. For 107 bulk crystals with that warning, the HSE06 gaps were within 0.1 eV of VASP's. Its effect on the slabs is untested.", "warnings": ["Nothing tests how far the two crystals would react in time, or whether this interface could be grown. Other faces, endings or oxygen contents can give very different values."], "caution": "Some of these results are doubtful; see the notes after them.", "substrate": {"formula": "BiSe2", "space_group": "C2/m", "lattice_lengths_A": [16.756, 4.162, 12.138], "face": "(100)", "cells_in_the_ending": 1, "outer_planes_before_relaxing": "BiSe, Se at 0.7 Å, Bi at 1.3 Å, Se at 1.7 Å", "on_the_relaxed_bare_face": "each element's outermost atom lies at a depth of 0.0 Å for Se and 1.0 Å for Bi", "hse06_gap_eV": 0.7, "r2scan_rvv10_gap_without_spin_orbit_coupling_eV": 1.05, "spin_orbit_coupling_included": true, "bare_ionisation_energy_eV": null, "bare_electron_affinity_eV": null}, "film": {"formula": "AlAs", "space_group": "F-43m", "lattice_lengths_A": [5.667, 5.667, 5.667], "face": "(100)", "cells_in_the_ending": 2, "outer_planes_before_relaxing": "As, Al₂ at 1.4 Å, As₂ at 2.8 Å", "on_the_relaxed_bare_face": "each element's outermost atom lies at a depth of 0.0 Å for As and 1.8 Å for Al", "note": "The lattice lengths are the unstrained crystal's, and the bare levels the strained film's.", "hse06_gap_eV": 1.98, "r2scan_rvv10_gap_without_spin_orbit_coupling_eV": 1.76, "spin_orbit_coupling_included": true, "bare_ionisation_energy_eV": null, "bare_electron_affinity_eV": null}, "fit": "6 cells of AlAs(100) on 2 of BiSe₂(100), with [011] along [010], in 101.0 Å² and 180 atoms; the film is strained by +3.9% and +1.0% in the plane and −2.4% along its normal", "values": {"valence_offset_eV": -0.66, "conduction_offset_eV": 0.62, "work_of_separation_J_per_m2": null, "shortest_distance_across_A": 2.42, "interface_dipole_eV": null, "alignment": "straddling (type I), with the lower conduction edge in BiSe₂ and the higher valence edge in BiSe₂"}, "standard_errors": {}, "definitions": {"valence_offset_eV": "The film's valence edge less the substrate's.", "conduction_offset_eV": "The film's conduction edge less the substrate's.", "work_of_separation_J_per_m2": "The energy to part the interface into two relaxed slabs, with the film still strained.", "shortest_distance_across_A": "The shortest distance between an atom of the substrate and one of the film.", "interface_dipole_eV": "How far joining raises the film's levels against the substrate's, from where a common vacuum level puts them."}, "search": ["BiSe₂ ends, before relaxing and in one cell of its face, in BiSe, Se at 0.7 Å, Bi at 1.3 Å, Se at 1.7 Å", "AlAs(100) is made neutral by a partly filled outer plane, and ends, before relaxing and in 2 cells of its face, in As, Al₂ at 1.4 Å, As₂ at 2.8 Å"], "other_endings": null, "bonding": "shortest distance across 2.42 Å (As–Se, the film's atom first); contacts within 1.17 times their covalent radii and 0.7 Å of both atoms' shortest: As–Se 1.0 per nm² at 2.42 Å, Al–Se 5.9 per nm² at 2.44–2.52 Å, As–Bi 4.0 per nm² at 2.72–2.79 Å", "structure": {"cell_A": [[-8.324, 0.0, 0.0], [-4.162, -12.138, 0.0], [0.0, 0.0, 60.48]], "symbols": "Se Bi Se Bi Se Se Se Se Bi Se Bi Se Se Bi Se Bi Se Se Se Se Bi Se Bi Se Se Bi Se Bi Se Se Se Se Bi Se Bi Se Se Bi Se Bi Se Se Se Se Bi Se Bi Se Se Bi Se Bi Se Se Se Se Bi Se Bi Se Se Bi Se Bi Se Se Se Se Bi Se Bi Se Se Bi Se Bi Se Se Se Se Bi Se Bi Se Se Bi Se Bi Se Se Se Se Bi Se Bi Se As Al Al As As Al Al As As Al Al As As Al Al As As Al Al As As Al Al As As Al Al As As Al Al As As Al Al As As Al Al As As Al Al As As Al Al As As Al Al As As Al Al As As Al Al As As Al Al As As Al Al As As Al Al As As Al Al As As Al Al As As Al Al As", "substrate_atoms": 96, "positions_from_the_learned_potential_A": [[-8.3, -11.64, 6.99], [-6.77, -7.87, 7.73], [-5.88, -5.54, 8.2], [-6.22, -0.06, 8.78], [-4.15, -2.19, 8.95], [-8.9, -8.07, 9.6], [-4.15, -10.22, 10.59], [-8.31, -3.22, 11.1], [-6.22, -5.24, 11.48], [-6.28, -0.43, 12.18], [-6.24, -9.89, 12.72], [-8.32, -6.96, 12.87], [-6.24, -4.0, 13.95], [-4.16, -1.08, 14.1], [-8.32, -10.55, 14.67], [-8.32, -5.65, 15.26], [-6.24, -7.71, 15.6], [-6.24, -0.87, 16.25], [-6.24, -3.05, 17.22], [-6.24, -8.34, 17.87], [-8.32, -10.41, 18.21], [-4.16, -5.51, 18.8], [-8.32, -2.84, 19.37], [-6.24, -12.05, 19.52], [-8.32, -9.09, 20.61], [-6.24, -6.16, 20.76], [-6.24, -3.5, 21.33], [-6.24, -10.74, 21.92], [-4.16, -0.66, 22.26], [-8.32, -5.96, 22.91], [-4.16, -8.14, 23.88], [-8.32, -1.3, 24.53], [-6.24, -3.36, 24.87], [-6.24, -10.6, 25.46], [-6.24, -7.93, 26.03], [-8.32, -5.0, 26.18], [-6.24, -2.04, 27.26], [-4.16, -11.25, 27.41], [-8.38, -8.61, 28.01], [-8.31, -3.67, 28.52], [-6.25, -5.78, 28.88], [-6.31, -11.07, 29.7], [-7.01, -1.08, 30.32], [-6.04, -6.31, 31.17], [-8.06, -8.32, 31.73], [-3.69, -2.98, 33.82], [-0.58, -0.91, 32.25], [-8.02, -6.73, 33.98], [-4.14, -11.64, 6.99], [-10.93, -7.87, 7.73], [-10.04, -5.54, 8.2], [-2.05, -0.06, 8.78], [-8.31, -2.19, 8.95], [-4.73, -8.07, 9.6], [-8.31, -10.22, 10.59], [-4.15, -3.22, 11.1], [-2.06, -5.24, 11.48], [-2.12, -0.43, 12.18], [-10.41, -9.89, 12.72], [-4.16, -6.96, 12.87], [-2.08, -4.0, 13.95], [-8.32, -1.08, 14.1], [-4.16, -10.55, 14.67], [-4.16, -5.65, 15.26], [-10.41, -7.71, 15.6], [-2.08, -0.87, 16.25], [-2.08, -3.05, 17.22], [-10.41, -8.34, 17.87], [-4.16, -10.41, 18.21], [-8.32, -5.51, 18.8], [-4.16, -2.84, 19.37], [-10.41, -12.05, 19.52], [-4.16, -9.09, 20.61], [-10.41, -6.16, 20.76], [-2.08, -3.5, 21.33], [-10.41, -10.74, 21.92], [-8.32, -0.66, 22.26], [-4.16, -5.96, 22.91], [-8.32, -8.14, 23.88], [-4.16, -1.3, 24.53], [-2.08, -3.36, 24.87], [-10.41, -10.6, 25.46], [-10.41, -7.93, 26.03], [-4.16, -5.0, 26.18], [-2.08, -2.04, 27.26], [-8.32, -11.25, 27.41], [-4.24, -8.61, 28.01], [-4.16, -3.73, 28.52], [-2.04, -5.8, 28.87], [-10.44, -11.04, 29.64], [-3.05, -1.04, 30.37], [-10.3, -6.44, 31.13], [-4.01, -8.25, 31.8], [-8.52, -3.65, 31.91], [-4.7, -0.69, 32.54], [-3.72, -10.68, 33.87], [-10.07, -8.89, 53.49], [-10.04, -7.4, 51.7], [-10.05, -10.37, 51.71], [-3.8, -10.92, 50.45], [-7.97, -10.91, 50.46], [-3.82, -8.89, 49.04], [-7.94, -8.89, 49.04], [-10.04, -8.9, 47.69], [-5.88, -0.8, 47.69], [-5.88, -10.92, 46.28], [-10.04, -10.92, 46.28], [-3.8, -10.92, 44.92], [-7.96, -10.92, 44.92], [-3.8, -8.9, 43.52], [-7.96, -8.9, 43.52], [-10.04, -8.9, 42.16], [-5.88, -0.8, 42.16], [-5.88, -10.92, 40.75], [-10.04, -10.92, 40.75], [-3.8, -10.94, 39.39], [-7.97, -10.93, 39.4], [-3.79, -0.78, 37.97], [-7.94, -0.8, 37.96], [-10.05, -8.89, 36.68], [-5.85, -0.79, 36.54], [-5.82, -10.86, 35.21], [-9.95, -10.82, 35.22], [-7.87, -10.62, 33.76], [-1.75, -0.79, 53.49], [-5.88, -11.44, 51.7], [-1.72, -2.28, 51.71], [-3.8, -2.83, 50.45], [-7.97, -2.82, 50.46], [-3.82, -0.8, 49.04], [-7.94, -0.8, 49.04], [-1.72, -0.8, 47.69], [-1.72, -4.85, 47.69], [-5.88, -2.83, 46.28], [-1.72, -2.83, 46.28], [-3.8, -2.83, 44.92], [-7.96, -2.83, 44.92], [-3.8, -0.8, 43.52], [-7.96, -0.8, 43.52], [-1.72, -0.8, 42.16], [-1.72, -4.85, 42.16], [-5.88, -2.83, 40.75], [-1.72, -2.83, 40.75], [-3.8, -2.81, 39.37], [-7.96, -2.81, 39.38], [-7.97, -4.84, 38.01], [-3.81, -4.86, 38.03], [-1.7, -0.77, 36.59], [-1.74, -4.89, 36.65], [-5.7, -2.91, 35.25], [-1.69, -2.86, 35.31], [-7.89, -2.71, 34.03], [-5.91, -4.84, 53.49], [-5.88, -3.35, 51.7], [-5.88, -6.33, 51.71], [-7.96, -6.87, 50.45], [-3.8, -6.87, 50.46], [-7.98, -4.85, 49.04], [-3.78, -4.85, 49.04], [-5.88, -4.85, 47.69], [-5.88, -8.9, 47.69], [-10.04, -6.87, 46.28], [-5.88, -6.87, 46.28], [-7.96, -6.87, 44.92], [-3.8, -6.87, 44.92], [-7.96, -4.85, 43.52], [-3.8, -4.85, 43.52], [-5.88, -4.85, 42.16], [-5.88, -8.9, 42.16], [-10.04, -6.87, 40.75], [-5.88, -6.87, 40.75], [-7.96, -6.86, 39.39], [-3.8, -6.88, 39.41], [-3.81, -8.91, 38.02], [-7.97, -8.9, 38.03], [-5.88, -4.89, 36.65], [-5.89, -8.91, 36.67], [-10.16, -6.92, 35.25], [-5.86, -6.93, 35.26], [-3.87, -6.55, 33.89]], "relaxed_positions_A": [[-8.3, -11.64, 6.99], [-6.77, -7.87, 7.73], [-5.88, -5.54, 8.2], [-6.22, -0.06, 8.78], [-4.15, -2.19, 8.95], [-8.9, -8.07, 9.6], [-4.15, -10.22, 10.59], [-8.31, -3.22, 11.1], [-6.22, -5.24, 11.48], [-6.28, -0.43, 12.18], [-6.24, -9.89, 12.72], [-8.32, -6.96, 12.87], [-6.24, -4.0, 13.95], [-4.16, -1.08, 14.1], [-8.32, -10.55, 14.67], [-8.32, -5.65, 15.26], [-6.24, -7.71, 15.6], [-6.24, -0.87, 16.25], [-6.24, -3.05, 17.22], [-6.24, -8.34, 17.87], [-8.32, -10.41, 18.21], [-4.16, -5.51, 18.8], [-8.32, -2.84, 19.37], [-6.24, -12.05, 19.52], [-8.32, -9.09, 20.61], [-6.24, -6.16, 20.76], [-6.24, -3.5, 21.33], [-6.24, -10.74, 21.92], [-4.16, -0.66, 22.26], [-8.32, -5.96, 22.91], [-4.16, -8.14, 23.88], [-8.32, -1.3, 24.53], [-6.24, -3.36, 24.87], [-6.24, -10.6, 25.46], [-6.24, -7.93, 26.03], [-8.32, -5.0, 26.18], [-6.24, -2.04, 27.26], [-4.16, -11.25, 27.41], [-8.35, -8.59, 27.95], [-8.41, -3.74, 28.55], [-6.29, -5.73, 29.07], [-6.39, -11.07, 29.76], [-6.94, -1.16, 30.28], [-5.42, -5.64, 31.31], [-7.56, -8.7, 32.07], [-3.72, -2.95, 33.85], [-0.61, -1.02, 32.1], [-7.92, -6.7, 33.99], [-4.14, -11.64, 6.99], [-10.93, -7.87, 7.73], [-10.04, -5.54, 8.2], [-2.05, -0.06, 8.78], [-8.31, -2.19, 8.95], [-4.73, -8.07, 9.6], [-8.31, -10.22, 10.59], [-4.15, -3.22, 11.1], [-2.06, -5.24, 11.48], [-2.12, -0.43, 12.18], [-10.41, -9.89, 12.72], [-4.16, -6.96, 12.87], [-2.08, -4.0, 13.95], [-8.32, -1.08, 14.1], [-4.16, -10.55, 14.67], [-4.16, -5.65, 15.26], [-10.41, -7.71, 15.6], [-2.08, -0.87, 16.25], [-2.08, -3.05, 17.22], [-10.41, -8.34, 17.87], [-4.16, -10.41, 18.21], [-8.32, -5.51, 18.8], [-4.16, -2.84, 19.37], [-10.41, -12.05, 19.52], [-4.16, -9.09, 20.61], [-10.41, -6.16, 20.76], [-2.08, -3.5, 21.33], [-10.41, -10.74, 21.92], [-8.32, -0.66, 22.26], [-4.16, -5.96, 22.91], [-8.32, -8.14, 23.88], [-4.16, -1.3, 24.53], [-2.08, -3.36, 24.87], [-10.41, -10.6, 25.46], [-10.41, -7.93, 26.03], [-4.16, -5.0, 26.18], [-2.08, -2.04, 27.26], [-8.32, -11.25, 27.41], [-4.23, -8.6, 28.0], [-4.26, -3.84, 28.58], [-2.11, -5.8, 28.84], [-10.48, -11.07, 29.68], [-3.09, -1.09, 30.34], [-10.0, -6.86, 30.89], [-4.21, -8.07, 31.73], [-8.62, -3.75, 32.04], [-4.72, -0.68, 32.5], [-3.65, -10.7, 33.86], [-10.03, -8.88, 53.53], [-10.0, -7.39, 51.75], [-10.01, -10.37, 51.75], [-3.76, -10.91, 50.5], [-7.93, -10.9, 50.5], [-3.78, -8.88, 49.08], [-7.9, -8.88, 49.08], [-10.0, -8.89, 47.73], [-5.84, -0.8, 47.73], [-5.84, -10.91, 46.33], [-10.0, -10.91, 46.33], [-3.76, -10.91, 44.96], [-7.92, -10.91, 44.96], [-3.76, -8.89, 43.56], [-7.92, -8.89, 43.56], [-10.0, -8.89, 42.2], [-5.84, -0.8, 42.2], [-5.84, -10.91, 40.79], [-10.0, -10.91, 40.79], [-3.75, -10.92, 39.43], [-7.93, -10.91, 39.44], [-3.76, -0.78, 38.02], [-7.9, -0.8, 38.01], [-10.0, -8.85, 36.69], [-5.82, -0.79, 36.6], [-5.66, -10.88, 35.26], [-9.98, -10.83, 35.26], [-7.78, -10.75, 33.94], [-1.71, -0.79, 53.53], [-5.84, -11.44, 51.75], [-1.68, -2.27, 51.75], [-3.76, -2.82, 50.5], [-7.93, -2.81, 50.5], [-3.78, -0.79, 49.08], [-7.9, -0.79, 49.08], [-1.68, -0.8, 47.73], [-1.68, -4.84, 47.73], [-5.84, -2.82, 46.33], [-1.68, -2.82, 46.33], [-3.76, -2.82, 44.96], [-7.92, -2.82, 44.96], [-3.76, -0.8, 43.56], [-7.92, -0.8, 43.56], [-1.68, -0.8, 42.2], [-1.68, -4.84, 42.2], [-5.84, -2.82, 40.79], [-1.68, -2.82, 40.79], [-3.76, -2.81, 39.42], [-7.92, -2.82, 39.43], [-7.95, -4.83, 38.02], [-3.77, -4.86, 38.04], [-1.66, -0.77, 36.66], [-1.71, -4.89, 36.65], [-5.7, -2.9, 35.3], [-1.69, -2.83, 35.34], [-7.89, -2.65, 34.07], [-5.87, -4.83, 53.53], [-5.84, -3.34, 51.75], [-5.84, -6.32, 51.75], [-7.92, -6.86, 50.5], [-3.76, -6.86, 50.5], [-7.94, -4.84, 49.08], [-3.74, -4.84, 49.08], [-5.84, -4.84, 47.73], [-5.84, -8.89, 47.73], [-10.0, -6.87, 46.33], [-5.84, -6.87, 46.33], [-7.92, -6.87, 44.96], [-3.76, -6.87, 44.96], [-7.92, -4.84, 43.56], [-3.76, -4.84, 43.56], [-5.84, -4.84, 42.2], [-5.84, -8.89, 42.2], [-10.0, -6.87, 40.79], [-5.84, -6.87, 40.79], [-7.92, -6.86, 39.43], [-3.76, -6.87, 39.45], [-3.76, -8.89, 38.03], [-7.92, -8.89, 38.03], [-5.85, -4.88, 36.7], [-5.83, -8.9, 36.68], [-10.09, -6.9, 35.17], [-5.81, -6.9, 35.25], [-3.84, -6.48, 33.9]], "largest_force_eV_per_A": 0.079}, "notes_on_the_results": {"warnings": ["Alone, the slab of AlAs has states deep in its gap, as a face that isn't fully reconstructed does. Its bare levels, the dipole and the work may therefore be far from a real surface's, and so may the line-up where the crystals hardly bond.", "The joined cell has rearranged, moving an atom of Se in BiSe₂ by 4.0 Å, and another search could end elsewhere.", "The crystals have begun to react or mix, and the values include that. These atoms have lost at least half of their shortest bonds to their own crystal, and are bonded to the other: 1 Se of BiSe₂ (from Bi to Al).", "Alone, the slab of BiSe₂ has rearranged, moving an atom of Se by 3.0 Å. Its bare levels are that slab's, and the work is measured against it.", "Alone, the slab of AlAs has rearranged, moving an atom of As by 4.3 Å. Its bare levels are that slab's, and the work is measured against it.", "The joined cell is the search's own, and wasn't started again from the lower bare film, so it may not be the lowest. A lower one would have a higher work, and could have another line-up and dipole.", "The comparison with measurements had each search's own bare slabs and joined cell, so it doesn't test a work that is found this way.", "The comparison with measurements had no search of the whole zone, and took every spin–orbit shift from r²SCAN, so it doesn't test how the edges of BiSe₂ are found here."], "why_null": "Values of bare_ionisation_energy_eV, bare_electron_affinity_eV, work_of_separation_J_per_m2, interface_dipole_eV and other_endings that aren't known to be sound are left out."}, "run_times": ["structure search with the learned potential PET-MAD and D3 (180 atoms): 386 s on 16 vCPUs (AMD EPYC).", "r²SCAN+rVV10 potentials and edges of a bulk crystal in our DFT code, 2 runs (2 to 12 atoms): 4 to 14 s each on 16 vCPUs (AMD EPYC).", "HSE06 band edges of a bulk crystal in our DFT code, 2 runs (2 to 12 atoms): 6 to 15 s each on 16 vCPUs (AMD EPYC).", "r²SCAN+rVV10 relaxation of a slab in our DFT code, 5 runs (84 to 180 atoms): 58 to 716 s each on 16 vCPUs (AMD EPYC, Intel Xeon).", "r²SCAN+rVV10 single point of a slab in our DFT code, 5 runs (84 to 180 atoms): 59 to 619 s each on 16 vCPUs (AMD EPYC).", "r²SCAN+rVV10 relaxation of the film that starts from the table's slab in our DFT code (84 atoms): 164 s on 16 vCPUs (Intel Xeon).", "r²SCAN+rVV10 single point of the film that starts from the table's slab in our DFT code (84 atoms): 163 s on 16 vCPUs (Intel Xeon).", "HSE06 band edges of BiSe₂, at listed points and over the zone, in our DFT code (12 atoms): 23 s on 16 vCPUs (AMD EPYC).", "HSE06 band edges of BiSe₂ over the zone, without and with spin–orbit coupling, each started from r²SCAN, in our DFT code (12 atoms): 514 s on 16 vCPUs (Intel Xeon).", "HSE06 band edges of AlAs, at listed points and over the zone, in our DFT code (2 atoms): 8 s on 16 vCPUs (AMD EPYC)."]}